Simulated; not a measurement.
{"material": "Cm ScAl₃N₄(010) [wurtzite (11-20)] on Pna2₁ ZnGeN₂(010)", "family": "junctions of semiconductors and insulators", "design": {"substrate": "ZnGeN2", "film": "ScAl3N4", "fit": 1}, "method": "One abrupt interface between two stoichiometric slabs in vacuum, at 0 K, with the film strained to the substrate. Indices are on the axes of each space group's standard setting. Each crystal was relaxed beforehand in r²SCAN+rVV10 in VASP. The learned potential PET-MAD ranked its faces and endings, and with D3 chose the arrangement, and but for magnetic metals and some other magnets set the film's thinning and inner displacements and each slab's far face, which DFT holds as they are. r²SCAN+rVV10 in our DFT code (PAW, 480 eV, dipole correction) relaxed up to 6 Å on each side of the interface, and the same atoms of each slab alone, for up to three pairs of endings. The values are those of the pair with the highest work of separation less the cost of its two cuts, which is the potential's less what the bare slabs gain in DFT. Band edges are those of the unstrained bulk crystals in HSE06, plus any spin–orbit shift from r²SCAN in VASP, lined up by the atoms' potentials in each slab's middle, and followed to the interface along any field there.", "check_against_measurements": {"summary": "The valence offsets were compared with published measurements on 103 pairs, whatever face was measured, and the conduction offsets on 40, many of them derived from measured gaps. They were 0.91 and 0.93 eV off (root mean square). Half of the valence offsets were within 0.38 eV, but 19 missed by over 1 eV, and the worst by 3.9 eV. Sorted afterwards, those with a face that is said to be made neutral by a partly filled plane, or with a warning of a field, did no better than predicting no change, and those with a gap of over 6 eV were about 1.2 eV off. The work and the dipole are unchecked. About a fifth of the library was added after this comparison: most of its magnets, ordered alloys and semimetals, every crystal of over 24 atoms, and those with Pr, Nd or a noble gas.", "properties": {"valence offset": {"bar": "missed, with a mean error in a change of 0.92 eV, against a bar of 0.35 and 1.76 for predicting no change", "least_change_taken_as_resolved": "0.95 eV"}, "conduction offset": {"bar": "missed, with a mean error in a change of 0.70 eV, against a bar of 0.35 and 1.42 for predicting no change", "least_change_taken_as_resolved": "0.95 eV"}}}, "known_limit": "Our DFT code often warns that a k-mesh, which is shifted off Γ, lacks the crystal's symmetry. For 107 bulk crystals with that warning, the HSE06 gaps were within 0.1 eV of VASP's. Its effect on the slabs is untested.", "warnings": ["ScAl₃N₄ is a small ordered cell, which stands for a crystal whose mixed atoms are usually disordered. Its gap and band edges may differ from a random one's by a few tenths of an eV.", "Nothing tests how far the two crystals would react in time, or whether this interface could be grown. Other faces, endings or oxygen contents can give very different values."], "substrate": {"formula": "ZnGeN2", "space_group": "Pna2_1", "lattice_lengths_A": [5.439, 6.42, 5.182], "face": "(010)", "cells_in_the_ending": 1, "outer_planes_before_relaxing": "ZnGeN₂, ZnGeN₂ at 1.7 Å", "on_the_relaxed_bare_face": "each element's outermost atom lies at a depth of 0.0 Å for N, 0.3 Å for Zn and 0.4 Å for Ge", "hse06_gap_eV": 3.26, "r2scan_rvv10_gap_without_spin_orbit_coupling_eV": 2.27, "spin_orbit_coupling_included": true, "bare_ionisation_energy_eV": 6.92, "bare_electron_affinity_eV": 3.66}, "film": {"formula": "ScAl3N4", "space_group": "Cm", "lattice_lengths_A": [11.554, 3.202, 5.592], "face": "(010)", "cells_in_the_ending": 1, "outer_planes_before_relaxing": "ScAl₃N₄, ScAl₃N₄ at 1.6 Å", "on_the_relaxed_bare_face": "each element's outermost atom lies at a depth of 0.0 Å for Sc, 0.1 Å for N and 0.4 Å for Al", "note": "The lattice lengths are the unstrained crystal's, and the bare levels the strained film's.", "hse06_gap_eV": 5.04, "r2scan_rvv10_gap_without_spin_orbit_coupling_eV": 4.23, "spin_orbit_coupling_included": false, "bare_ionisation_energy_eV": 6.0, "bare_electron_affinity_eV": 0.96}, "fit": "1 cell of ScAl₃N₄(010) on 2 of ZnGeN₂(010), with [001] along [100], in 56.4 Å² and 192 atoms; the film is strained by +2.5% and −2.7% in the plane and +0.3% along its normal", "values": {"valence_offset_eV": -0.72, "conduction_offset_eV": 1.05, "work_of_separation_J_per_m2": 4.22, "shortest_distance_across_A": 1.86, "interface_dipole_eV": -1.65, "alignment": "straddling (type I), with the lower conduction edge in ZnGeN₂ and the higher valence edge in ZnGeN₂"}, "standard_errors": {"work_of_separation_J_per_m2": 0.03, "interface_dipole_eV": 0.02}, "definitions": {"valence_offset_eV": "The film's valence edge less the substrate's.", "conduction_offset_eV": "The film's conduction edge less the substrate's.", "work_of_separation_J_per_m2": "The energy to part the interface into two relaxed slabs, with the film still strained.", "shortest_distance_across_A": "The shortest distance between an atom of the substrate and one of the film.", "interface_dipole_eV": "How far joining raises the film's levels against the substrate's, from where a common vacuum level puts them.", "standard_errors": "Rough allowances for tied endings, a field in a slab, charge in r²SCAN's bands or a semimetal's gap on the k-mesh. They aren't statistical, and leave out the method's own error."}, "search": ["the learned potential PET-MAD, with D3's dispersion, relaxed 64 placings of 2 pairs of endings, and has a work of separation of 4.35 J/m² for this one", "ZnGeN₂ ends, before relaxing and in one cell of its face, in ZnGeN₂, ZnGeN₂ at 1.7 Å", "ScAl₃N₄ ends, before relaxing and in one cell of its face, in ScAl₃N₄, ScAl₃N₄ at 1.6 Å", "ScAl₃N₄'s indices are on its ordered cell's axes, and its (010) is the (11-20) face of its parent wurtzite"], "other_endings": ["in the same DFT with ZnGeN₂ ending in another arrangement of the same planes, which ranks 0.01 J/m² behind: valence offset −0.72 eV, conduction offset +1.06 eV, dipole −1.68 eV and work of separation 4.16 J/m², with a bare ionisation energy of 6.96 eV for ZnGeN₂ and N–Ge nearest across (its joined cell's furthest atom, of N, moved 0.24 Å)", "another pair of endings ties with the first, in this ranking or in the potential's alone, so its values could have come first"], "bonding": "shortest distance across 1.86 Å (Al–N, the film's atom first); contacts within 1.17 times their covalent radii and 0.7 Å of both atoms' shortest: Al–N 5.3 per nm² at 1.86–1.95 Å, N–Ge 3.5 per nm² at 1.86–1.89 Å, N–Zn 3.5 per nm² at 2.03–2.05 Å, Sc–N 1.8 per nm² at 2.09 Å", "structure": {"cell_A": [[0.0, 5.439, 0.0], [-10.364, 0.0, 0.0], [0.0, 0.0, 50.4]], "symbols": "N Zn Ge N N Ge Zn N N Zn Ge N N Ge Zn N N Zn Ge N N Ge Zn N N Zn Ge N N Ge Zn N N Zn Ge N N Ge Zn N N Zn Ge N N Ge Zn N N Zn Ge N N Ge Zn N N Zn Ge N N Ge Zn N N Zn Ge N N Ge Zn N N Zn Ge N N Ge Zn N N Zn Ge N N Ge Zn N N Zn Ge N N Ge Zn N Sc Al Al Al N N N N Sc Al Al Al N N N N Sc Al Al Al N N N N Sc Al Al Al N N N N Sc Al Al Al N N N N Sc Al Al Al N N N N Sc Al Al Al N N N N Sc Al Al Al N N N N Sc Al Al Al N N N N Sc Al Al Al N N N N Sc Al Al Al N N N N Sc Al Al Al N N N N", "substrate_atoms": 96, "positions_from_the_learned_potential_A": [[-4.48, 3.04, 6.6], [-5.3, 4.74, 6.92], [-2.81, 3.3, 7.01], [-2.02, 4.91, 6.85], [-2.01, 2.18, 8.22], [-2.6, 0.43, 8.33], [-5.19, 2.22, 8.28], [-4.46, 0.35, 8.43], [-1.87, 5.09, 9.85], [-2.6, 3.19, 9.98], [-0.01, 5.02, 9.96], [-4.63, 3.24, 10.04], [-4.62, 0.53, 11.45], [-0.0, 2.3, 11.55], [-2.59, 0.45, 11.56], [-1.86, 2.36, 11.65], [-4.45, 3.08, 13.06], [-5.18, 4.99, 13.15], [-2.59, 3.14, 13.16], [-2.03, 4.91, 13.26], [-2.03, 2.19, 14.66], [-2.59, 0.42, 14.76], [-5.18, 2.27, 14.77], [-4.45, 0.36, 14.86], [-1.86, 5.08, 16.27], [-2.59, 3.17, 16.36], [-0.0, 5.02, 16.37], [-4.62, 3.25, 16.46], [-4.62, 0.53, 17.87], [-0.0, 2.3, 17.97], [-2.59, 0.45, 17.98], [-1.86, 2.36, 18.07], [-4.45, 3.08, 19.48], [-5.18, 4.98, 19.57], [-2.59, 3.13, 19.58], [-2.04, 4.91, 19.67], [-2.03, 2.18, 21.08], [-2.59, 0.42, 21.18], [-5.19, 2.26, 21.17], [-4.45, 0.36, 21.29], [-1.86, 5.07, 22.68], [-2.58, 3.15, 22.8], [-0.0, 5.03, 22.71], [-4.62, 3.23, 22.84], [-4.66, 0.49, 24.35], [-0.03, 2.3, 24.35], [-2.58, 0.45, 24.44], [-1.86, 2.33, 24.46], [-9.66, 3.04, 6.6], [-0.12, 4.74, 6.92], [-7.99, 3.3, 7.01], [-7.2, 4.91, 6.85], [-7.19, 2.18, 8.22], [-7.78, 0.43, 8.33], [-0.0, 2.22, 8.28], [-9.64, 0.35, 8.43], [-7.05, 5.09, 9.85], [-7.78, 3.19, 9.98], [-5.19, 5.02, 9.96], [-9.81, 3.24, 10.04], [-9.8, 0.53, 11.45], [-5.18, 2.3, 11.55], [-7.77, 0.45, 11.56], [-7.04, 2.36, 11.65], [-9.63, 3.08, 13.06], [-10.36, 4.99, 13.15], [-7.77, 3.14, 13.16], [-7.21, 4.91, 13.26], [-7.21, 2.19, 14.66], [-7.77, 0.42, 14.76], [-10.36, 2.27, 14.77], [-9.63, 0.36, 14.86], [-7.04, 5.08, 16.27], [-7.77, 3.17, 16.36], [-5.18, 5.02, 16.37], [-9.8, 3.25, 16.46], [-9.8, 0.53, 17.87], [-5.18, 2.3, 17.97], [-7.77, 0.45, 17.98], [-7.04, 2.36, 18.07], [-9.63, 3.08, 19.48], [-0.01, 4.98, 19.55], [-7.77, 3.13, 19.58], [-7.21, 4.9, 19.66], [-7.22, 2.18, 21.08], [-7.76, 0.41, 21.17], [-10.36, 2.26, 21.18], [-9.63, 0.36, 21.22], [-7.04, 5.06, 22.67], [-7.76, 3.16, 22.81], [-5.18, 5.0, 22.78], [-9.8, 3.27, 22.87], [-9.76, 0.57, 24.17], [-5.22, 2.31, 24.34], [-7.72, 0.45, 24.42], [-7.05, 2.34, 24.48], [-5.12, 2.32, 43.8], [-2.74, 0.59, 43.23], [-0.08, 2.03, 43.36], [-7.84, 0.64, 43.3], [-4.51, 0.42, 43.54], [-1.89, 2.18, 43.42], [-9.58, 0.5, 43.71], [-7.05, 2.25, 43.43], [-10.33, 4.93, 42.11], [-7.76, 3.14, 41.97], [-5.17, 4.97, 42.03], [-2.58, 3.16, 41.97], [-9.68, 3.0, 41.98], [-7.15, 4.95, 41.96], [-4.45, 3.24, 42.1], [-2.05, 4.95, 41.92], [-5.18, 2.27, 40.44], [-2.66, 0.4, 40.33], [-10.35, 2.19, 40.37], [-7.76, 0.42, 40.34], [-4.58, 0.3, 40.38], [-1.98, 2.22, 40.36], [-9.65, 0.46, 40.44], [-7.26, 2.25, 40.34], [-0.01, 4.96, 38.78], [-7.85, 3.1, 38.78], [-5.18, 4.91, 38.78], [-2.58, 3.13, 38.78], [-9.77, 3.01, 38.78], [-7.16, 4.92, 38.78], [-4.45, 3.2, 38.78], [-2.11, 4.97, 38.78], [-5.2, 2.25, 37.17], [-2.67, 0.39, 37.17], [-10.36, 2.19, 37.17], [-7.76, 0.41, 37.17], [-4.59, 0.29, 37.17], [-1.98, 2.2, 37.17], [-9.63, 0.48, 37.17], [-7.29, 2.25, 37.17], [-0.01, 4.96, 35.57], [-7.85, 3.1, 35.57], [-5.18, 4.91, 35.57], [-2.58, 3.13, 35.57], [-9.77, 3.01, 35.57], [-7.16, 4.92, 35.57], [-4.45, 3.2, 35.57], [-2.11, 4.97, 35.57], [-5.2, 2.25, 33.96], [-2.67, 0.39, 33.96], [-10.36, 2.19, 33.96], [-7.76, 0.41, 33.96], [-4.59, 0.29, 33.96], [-1.98, 2.2, 33.96], [-9.63, 0.48, 33.96], [-7.29, 2.25, 33.96], [-0.01, 4.96, 32.36], [-7.85, 3.1, 32.36], [-5.18, 4.91, 32.36], [-2.58, 3.13, 32.36], [-9.77, 3.01, 32.36], [-7.16, 4.92, 32.36], [-4.45, 3.2, 32.36], [-2.11, 4.97, 32.36], [-5.2, 2.24, 30.75], [-2.67, 0.39, 30.77], [-0.0, 2.2, 30.76], [-7.76, 0.41, 30.77], [-4.58, 0.29, 30.75], [-1.97, 2.21, 30.76], [-9.64, 0.48, 30.74], [-7.28, 2.24, 30.77], [-0.02, 4.96, 29.14], [-7.84, 3.11, 29.18], [-5.18, 4.92, 29.15], [-2.58, 3.13, 29.17], [-9.75, 3.01, 29.15], [-7.15, 4.92, 29.19], [-4.46, 3.2, 29.11], [-2.1, 4.96, 29.2], [-5.18, 2.24, 27.5], [-2.64, 0.39, 27.6], [-10.36, 2.19, 27.56], [-7.75, 0.4, 27.59], [-4.56, 0.29, 27.54], [-1.97, 2.21, 27.58], [-9.63, 0.48, 27.51], [-7.25, 2.23, 27.61], [-10.35, 4.98, 25.89], [-7.75, 3.13, 26.02], [-5.21, 4.96, 25.96], [-2.55, 3.16, 25.99], [-9.68, 3.0, 25.94], [-7.11, 4.9, 26.08], [-4.46, 3.2, 25.78], [-2.02, 4.92, 26.1]], "relaxed_positions_A": [[-4.48, 3.04, 6.6], [-5.3, 4.74, 6.92], [-2.81, 3.3, 7.01], [-2.02, 4.91, 6.85], [-2.01, 2.18, 8.22], [-2.6, 0.43, 8.33], [-5.19, 2.22, 8.28], [-4.46, 0.35, 8.43], [-1.87, 5.09, 9.85], [-2.6, 3.19, 9.98], [-0.01, 5.02, 9.96], [-4.63, 3.24, 10.04], [-4.62, 0.53, 11.45], [-0.0, 2.3, 11.55], [-2.59, 0.45, 11.56], [-1.86, 2.36, 11.65], [-4.45, 3.08, 13.06], [-5.18, 4.99, 13.15], [-2.59, 3.14, 13.16], [-2.03, 4.91, 13.26], [-2.03, 2.19, 14.66], [-2.59, 0.42, 14.76], [-5.18, 2.27, 14.77], [-4.45, 0.36, 14.86], [-1.86, 5.08, 16.27], [-2.59, 3.17, 16.36], [-0.0, 5.02, 16.37], [-4.62, 3.25, 16.46], [-4.62, 0.53, 17.87], [-0.0, 2.3, 17.97], [-2.59, 0.45, 17.98], [-1.86, 2.36, 18.07], [-4.45, 3.08, 19.48], [-5.17, 4.98, 19.58], [-2.59, 3.13, 19.58], [-2.04, 4.91, 19.67], [-2.03, 2.19, 21.08], [-2.59, 0.42, 21.18], [-5.19, 2.26, 21.17], [-4.45, 0.36, 21.29], [-1.86, 5.07, 22.68], [-2.58, 3.15, 22.8], [-0.0, 5.03, 22.71], [-4.62, 3.23, 22.85], [-4.66, 0.49, 24.37], [-0.03, 2.3, 24.35], [-2.58, 0.44, 24.44], [-1.86, 2.34, 24.48], [-9.66, 3.04, 6.6], [-0.12, 4.74, 6.92], [-7.99, 3.3, 7.01], [-7.2, 4.91, 6.85], [-7.19, 2.18, 8.22], [-7.78, 0.43, 8.33], [-0.0, 2.22, 8.28], [-9.64, 0.35, 8.43], [-7.05, 5.09, 9.85], [-7.78, 3.19, 9.98], [-5.19, 5.02, 9.96], [-9.81, 3.24, 10.04], [-9.8, 0.53, 11.45], [-5.18, 2.3, 11.55], [-7.77, 0.45, 11.56], [-7.04, 2.36, 11.65], [-9.63, 3.08, 13.06], [-10.36, 4.99, 13.15], [-7.77, 3.14, 13.16], [-7.21, 4.91, 13.26], [-7.21, 2.19, 14.66], [-7.77, 0.42, 14.76], [-10.36, 2.27, 14.77], [-9.63, 0.36, 14.86], [-7.04, 5.08, 16.27], [-7.77, 3.17, 16.36], [-5.18, 5.02, 16.37], [-9.8, 3.25, 16.46], [-9.8, 0.53, 17.87], [-5.18, 2.3, 17.97], [-7.77, 0.45, 17.98], [-7.04, 2.36, 18.07], [-9.63, 3.08, 19.48], [-0.0, 4.98, 19.55], [-7.77, 3.14, 19.58], [-7.21, 4.9, 19.67], [-7.22, 2.18, 21.08], [-7.76, 0.41, 21.17], [-10.36, 2.27, 21.18], [-9.63, 0.36, 21.22], [-7.04, 5.06, 22.68], [-7.76, 3.15, 22.81], [-5.18, 5.0, 22.78], [-9.8, 3.27, 22.88], [-9.76, 0.57, 24.17], [-5.22, 2.31, 24.35], [-7.72, 0.44, 24.42], [-7.05, 2.33, 24.5], [-5.13, 2.32, 43.84], [-2.76, 0.59, 43.27], [-0.1, 2.03, 43.39], [-7.85, 0.65, 43.33], [-4.52, 0.42, 43.58], [-1.9, 2.18, 43.46], [-9.59, 0.5, 43.74], [-7.06, 2.25, 43.46], [-10.34, 4.93, 42.15], [-7.78, 3.14, 42.01], [-5.18, 4.98, 42.07], [-2.59, 3.16, 42.0], [-9.7, 3.0, 42.02], [-7.16, 4.96, 41.99], [-4.47, 3.24, 42.14], [-2.07, 4.96, 41.95], [-5.19, 2.27, 40.47], [-2.67, 0.4, 40.36], [-10.36, 2.19, 40.41], [-7.77, 0.43, 40.37], [-4.59, 0.3, 40.42], [-1.99, 2.22, 40.4], [-9.66, 0.46, 40.47], [-7.28, 2.26, 40.38], [-0.03, 4.97, 38.81], [-7.86, 3.11, 38.81], [-5.19, 4.92, 38.81], [-2.59, 3.13, 38.81], [-9.78, 3.02, 38.82], [-7.17, 4.93, 38.81], [-4.46, 3.21, 38.81], [-2.12, 4.97, 38.81], [-5.21, 2.25, 37.21], [-2.68, 0.39, 37.21], [-10.37, 2.2, 37.21], [-7.77, 0.41, 37.21], [-4.6, 0.3, 37.21], [-1.99, 2.21, 37.21], [-9.64, 0.49, 37.21], [-7.3, 2.25, 37.21], [-0.03, 4.97, 35.6], [-7.86, 3.11, 35.6], [-5.19, 4.92, 35.6], [-2.59, 3.13, 35.6], [-9.78, 3.02, 35.6], [-7.17, 4.93, 35.6], [-4.46, 3.21, 35.6], [-2.12, 4.97, 35.6], [-5.21, 2.25, 34.0], [-2.68, 0.39, 34.0], [-10.37, 2.2, 34.0], [-7.77, 0.41, 34.0], [-4.6, 0.3, 34.0], [-1.99, 2.21, 34.0], [-9.64, 0.49, 34.0], [-7.3, 2.25, 34.0], [-0.03, 4.97, 32.39], [-7.86, 3.11, 32.39], [-5.19, 4.92, 32.39], [-2.59, 3.13, 32.39], [-9.78, 3.02, 32.39], [-7.17, 4.93, 32.39], [-4.46, 3.21, 32.39], [-2.12, 4.97, 32.39], [-5.2, 2.25, 30.77], [-2.68, 0.39, 30.8], [-0.02, 2.2, 30.78], [-7.77, 0.41, 30.8], [-4.59, 0.29, 30.78], [-1.99, 2.21, 30.79], [-9.65, 0.48, 30.77], [-7.28, 2.24, 30.8], [-0.02, 4.96, 29.16], [-7.84, 3.1, 29.2], [-5.2, 4.92, 29.17], [-2.58, 3.13, 29.19], [-9.76, 3.01, 29.17], [-7.17, 4.92, 29.21], [-4.47, 3.2, 29.13], [-2.1, 4.96, 29.22], [-5.17, 2.25, 27.51], [-2.64, 0.39, 27.62], [-10.37, 2.19, 27.58], [-7.75, 0.4, 27.61], [-4.56, 0.29, 27.56], [-1.98, 2.21, 27.6], [-9.64, 0.48, 27.53], [-7.25, 2.23, 27.64], [-10.34, 4.98, 25.9], [-7.75, 3.12, 26.03], [-5.22, 4.96, 25.96], [-2.55, 3.16, 26.0], [-9.68, 2.99, 25.96], [-7.11, 4.89, 26.11], [-4.46, 3.21, 25.79], [-2.0, 4.92, 26.13]], "largest_force_eV_per_A": 0.052}, "run_times": ["structure search with the learned potential PET-MAD and D3 (192 atoms): 607 s on 16 vCPUs (AMD EPYC).", "r²SCAN+rVV10 potentials and edges of a bulk crystal in our DFT code, 2 runs (8 to 16 atoms): 4 to 10 s each on 16 vCPUs (AMD EPYC).", "HSE06 band edges of a bulk crystal in our DFT code, 2 runs (8 to 16 atoms): 8 to 16 s each on 16 vCPUs (AMD EPYC).", "r²SCAN+rVV10 relaxation of a slab in our DFT code, 5 runs (96 to 192 atoms): 52 to 519 s each on 16 vCPUs (AMD EPYC, Intel Xeon).", "r²SCAN+rVV10 single point of a slab in our DFT code, 5 runs (96 to 192 atoms): 27 to 153 s each on 16 vCPUs (AMD EPYC, Intel Xeon)."]}